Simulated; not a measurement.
{"formula": "Al2P4S13", "space_group": "P-1", "property": "orbital make-up of the electronic states", "method": {"name": "r²SCAN+rVV10, with Löwdin's projections of the states", "program": "our DFT code", "known_error": "In our tests on 61 crystals, our DFT code and VASP agreed within 0.05 eV on a centre and 1 point on a share nine times in ten, but another choice of orbitals often changes a share by 10 to 60% of itself, and typically moves a centre by 0.1 eV, or by 0.3 for an early metal's d and 0.7 for a metal's p."}, "notes": ["Our DFT code projects the states on free atoms' orbitals, made orthogonal by Löwdin's method, and our own script averages over energy, so counts and shares are approximate.", "A shell's centre is the mean energy of the middle 80% of its filled states, over all its element's atoms, and its marks are the means around their 10% and 90% points. Its count includes its share of the bonds, so a formally empty shell has one too.", "Energies are from the valence-band top, and states are counted down to −17 eV. A shell may have gaps between its marks, so its centre is a mean and needn't be a level. Weight in a distant band can pull a mark far out, and the centre too.", "The shares of the highest filled and the lowest empty state are means over any states that are degenerate with them. Those within 0.3 eV can differ, since a flatter band nearby can outweigh that state.", "The rest of the states lies in shells that aren't named, such as most elements' outer s, or in no orbital, as between the atoms.", "The remaining notes are on the crystal's structure and ground state.", "The gap in r²SCAN+rVV10 is typically 20 to 30% too narrow, by our tests."], "values": {"filled_shells": {"Al 3p": {"electrons_per_atom": 1.7, "centre_eV": null, "lower_mark_eV": null, "upper_mark_eV": -1.9}, "P 3p": {"electrons_per_atom": 2.8, "centre_eV": null, "lower_mark_eV": null, "upper_mark_eV": -3.5}, "S 3p": {"electrons_per_atom": 4.5, "centre_eV": -2.56, "lower_mark_eV": -6.4, "upper_mark_eV": -0.5}}, "shares_within_0.3_eV_of_the_valence_band_top_percent": {"S 3p": 95, "P 3p": 1, "the rest": 3}, "shares_within_0.3_eV_of_the_conduction_band_bottom_percent": {"S 3p": 47, "P 3p": 16, "Al 3p": 2, "the rest": 35}, "shares_of_the_highest_filled_state_percent": {"S 3p": 97, "P 3p": 1, "the rest": 3}, "shares_of_the_lowest_empty_state_percent": {"S 3p": 45, "P 3p": 20, "Al 3p": 3, "the rest": 32}}, "structure": {"cell": {"a": 9.139, "b": 9.699, "c": 11.618, "alpha": 72.67, "beta": 69.32, "gamma": 69.13}, "sites": [["Al", "2i", 0.0993, 0.0124, 0.108], ["Al", "2i", 0.3987, 0.4882, 0.3917], ["P", "2i", -0.0002, 0.7463, 0.109], ["P", "2i", 0.2627, 0.4284, 0.2231], ["P", "2i", 0.2752, 0.0646, 0.2494], ["P", "2i", 0.3711, 0.7657, 0.4754], ["S", "2i", 0.0222, 0.1743, 0.7432], ["S", "2i", 0.0338, 0.1416, 0.2771], ["S", "2i", 0.0737, 0.5092, 0.1326], ["S", "2i", 0.1578, 0.8466, 0.9592], ["S", "2i", 0.2035, 0.2003, 0.9439], ["S", "2i", 0.1816, 0.3863, 0.41], ["S", "2i", 0.1956, 0.704, 0.4554], ["S", "2i", 0.3494, 0.9983, 0.4166], ["S", "2i", 0.3672, 0.9082, 0.1442], ["S", "2i", 0.3999, 0.2313, 0.1473], ["S", "2i", 0.4149, 0.5558, 0.1675], ["S", "2i", 0.3846, 0.732, 0.6516], ["S", "2i", 0.4131, 0.3709, 0.616]], "relaxed_in": "r²SCAN+rVV10", "starting_structure": "a guess, made by putting other elements into another crystal's structure, and relaxing or resizing it with learned potentials"}, "ground_state": {"method": "r²SCAN+rVV10", "program": "our DFT code", "energy_above_hull_meV_per_atom": 0, "magnetic_order": "none"}, "notes_on_the_results": {"notes": ["Part of Al 3p lies far down, among the s bands, which pull its lower mark down to −14.9 eV, and can pull its centre too, which comes out at −6.76 eV, so neither is given as a value.", "Part of P 3p lies far down, among the s bands, which pull its lower mark down to −13.4 eV, and can pull its centre too, which comes out at −7.62 eV, so neither is given as a value."]}, "run_times": {"this_property": ["Our DFT code, r²SCAN+rVV10 single point with density of states (38 atoms, 3×3×3 k-mesh, 294-point k-mesh for the density of states): 2.9 min on 16 vCPUs (AMD EPYC)."]}}